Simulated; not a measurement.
{"material": "I-43d Sc₄C₃(100) on P4₃2₁2 ZnP₂(001)", "family": "junctions of semiconductors and insulators", "design": {"substrate": "ZnP2", "film": "Sc4C3", "fit": 1}, "method": "One abrupt interface between two stoichiometric slabs in vacuum, at 0 K, with the film strained to the substrate. Indices are on the axes of each space group's standard setting. Each crystal was relaxed beforehand in r²SCAN+rVV10 in VASP. The learned potential PET-MAD ranked its faces and endings, and with D3 chose the arrangement, and but for magnetic metals and some other magnets set the film's thinning and inner displacements and each slab's far face, which DFT holds as they are. r²SCAN+rVV10 in our DFT code (PAW, 480 eV, dipole correction) relaxed up to 6 Å on each side of the interface, and the same atoms of each slab alone, for up to three pairs of endings. The values are those of the pair with the highest work of separation less the cost of its two cuts, which is the potential's less what the bare slabs gain in DFT. That pair's bare film is then compared, by its shape, with a table, made once beforehand, of the substrates that this library's calculations relaxed for the same cut of its face. Here the most like of them lies clearly above the lowest in a cell that tiles this one, of those with no more paired anions. So the film is also started from that lowest slab, strained to fit, and relaxed and run in the same way as the search's. It ends 0.25 J/m² lower, so the work of separation, the film's bare levels and the dipole are that film's. The field that carries the film's band edges to the interface in the joined cell is still fitted with the search's own film. Band edges are those of the unstrained bulk crystals in HSE06, plus any spin–orbit shift, lined up by the atoms' potentials in each slab's middle, and followed to the interface along any field there. The spin–orbit shifts of ZnP₂ are from r²SCAN in VASP. For ZnP₂, VASP's first run ended with a residual of over 0.02 in its density, so the shifts are a second's, which left the kinetic energy's density unmixed.", "check_against_measurements": {"summary": "The valence offsets were compared with published measurements on 103 pairs, whatever face was measured, and the conduction offsets on 40, many of them derived from measured gaps. They were 0.91 and 0.93 eV off (root mean square). Half of the valence offsets were within 0.38 eV, but 19 missed by over 1 eV, and the worst by 3.9 eV. Sorted afterwards, those with a face that is said to be made neutral by a partly filled plane, or with a warning of a field, did no better than predicting no change, and those with a gap of over 6 eV were about 1.2 eV off. The work and the dipole are unchecked. About a fifth of the library was added after this comparison: most of its magnets, ordered alloys and semimetals, every crystal of over 24 atoms, and those with Pr, Nd or a noble gas.", "properties": {"valence offset": {"bar": "missed, with a mean error in a change of 0.92 eV, against a bar of 0.35 and 1.76 for predicting no change", "least_change_taken_as_resolved": "0.95 eV"}, "conduction offset": {"bar": "missed, with a mean error in a change of 0.70 eV, against a bar of 0.35 and 1.42 for predicting no change", "least_change_taken_as_resolved": "0.95 eV"}}}, "warnings": ["Nothing tests how far the two crystals would react in time, or whether this interface could be grown. Other faces, endings or oxygen contents can give very different values."], "caution": "Some of these results are doubtful; see the notes after them.", "substrate": {"formula": "ZnP2", "space_group": "P4_32_12", "lattice_lengths_A": [5.037, 5.037, 18.366], "face": "(001)", "cells_in_the_ending": 1, "outer_planes_before_relaxing": "ZnP, P₂ at 1.4 Å, ZnP at 2.7 Å", "on_the_relaxed_bare_face": "each element's outermost atom lies at a depth of 0.0 Å for P and 0.4 Å for Zn", "hse06_gap_eV": 2.12, "r2scan_rvv10_gap_without_spin_orbit_coupling_eV": 1.59, "spin_orbit_coupling_included": true, "bare_ionisation_energy_eV": 5.4, "bare_electron_affinity_eV": 3.27}, "film": {"formula": "Sc4C3", "space_group": "I-43d", "lattice_lengths_A": [7.194, 7.194, 7.194], "face": "(100)", "cells_in_the_ending": 1, "outer_planes_before_relaxing": "C, Sc₂ at 0.4 Å, C at 0.9 Å, Sc₂ at 1.4 Å (the cut goes through a plane of C₂, and leaves it partly filled, with C)", "on_the_relaxed_bare_face": "each element's outermost atom lies at a depth of 0.0 Å for Sc and 0.9 Å for C", "note": "The lattice lengths are the unstrained crystal's, and the bare levels the strained film's.", "hse06_gap_eV": 0.97, "r2scan_rvv10_gap_without_spin_orbit_coupling_eV": 0.53, "spin_orbit_coupling_included": false, "bare_ionisation_energy_eV": 3.12, "bare_electron_affinity_eV": 2.16}, "fit": "1 cell of Sc₄C₃(100) on 2 of ZnP₂(001), with [001] along [110], in 50.7 Å² and 139 atoms; the film is strained by −1.0% and −1.0% in the plane and +0.7% along its normal", "values": {"valence_offset_eV": 1.36, "conduction_offset_eV": 0.2, "work_of_separation_J_per_m2": null, "shortest_distance_across_A": 1.75, "interface_dipole_eV": -0.91, "alignment": "staggered (type II), with the lower conduction edge in ZnP₂ and the higher valence edge in Sc₄C₃"}, "standard_errors": {}, "definitions": {"valence_offset_eV": "The film's valence edge less the substrate's.", "conduction_offset_eV": "The film's conduction edge less the substrate's.", "work_of_separation_J_per_m2": "The energy to part the interface into two relaxed slabs, with the film still strained.", "shortest_distance_across_A": "The shortest distance between an atom of the substrate and one of the film.", "interface_dipole_eV": "How far joining raises the film's levels against the substrate's, from where a common vacuum level puts them."}, "search": ["ZnP₂ ends, before relaxing and in one cell of its face, in ZnP, P₂ at 1.4 Å, ZnP at 2.7 Å", "Sc₄C₃ ends, before relaxing and in one cell of its face, in C, Sc₂ at 0.4 Å, C at 0.9 Å, Sc₂ at 1.4 Å (the cut goes through a plane of C₂, and leaves it partly filled, with C)"], "other_endings": [], "bonding": "shortest distance across 1.75 Å (C–P, the film's atom first); contacts within 1.17 times their covalent radii and 0.7 Å of both atoms' shortest: C–P 2.0 per nm² at 1.75 Å, C–Zn 5.9 per nm² at 2.03–2.13 Å, Sc–P 7.9 per nm² at 2.61–2.85 Å, Sc–Zn 2.0 per nm² at 2.75 Å", "structure": {"cell_A": [[5.037, 5.037, 0.0], [-5.037, 5.037, 0.0], [0.0, 0.0, 56.0]], "symbols": "Zn P P P P Zn Zn P P P P Zn Zn P P P P Zn Zn P P P P Zn Zn P P P P Zn Zn P P P P Zn Zn P P P P Zn Zn P P P P Zn C Sc Sc C Sc Sc C C Sc Sc C Sc Sc C C Sc Sc C Sc Sc C C Sc Sc C Sc Sc C C Sc Sc C Sc Sc C C Sc Sc C Sc Sc C C Sc Sc C Sc Sc C C Sc Sc C Sc Sc C C Sc Sc C Sc Sc C C Sc Sc C Sc Sc C C Sc Sc C Sc Sc C C Sc Sc C Sc Sc C C Sc Sc C Sc Sc C", "substrate_atoms": 48, "positions_from_the_learned_potential_A": [[2.03, 4.4, 7.97], [-1.41, 6.05, 7.57], [-2.4, 7.43, 8.92], [0.03, 0.04, 8.96], [0.97, 1.59, 10.16], [-0.7, 8.3, 10.31], [-3.29, 5.72, 12.16], [3.43, 4.04, 12.31], [-0.04, 9.98, 13.51], [-2.48, 7.46, 13.54], [-0.91, 6.56, 14.73], [0.77, 3.2, 14.89], [-1.84, 5.81, 16.75], [1.52, 4.12, 16.9], [2.42, 2.56, 18.1], [4.94, 5.0, 18.13], [-0.99, 8.45, 19.32], [0.69, 1.75, 19.44], [3.23, 4.26, 21.31], [-3.45, 6.02, 21.44], [-0.04, 0.11, 22.57], [2.48, 2.54, 22.75], [0.9, 3.54, 23.84], [-1.54, 7.01, 24.83], [-3.0, 4.4, 7.97], [3.63, 6.05, 7.57], [2.63, 7.43, 8.92], [0.03, 5.07, 8.96], [0.97, 6.63, 10.16], [-0.7, 3.27, 10.31], [1.74, 5.72, 12.16], [-1.61, 4.04, 12.31], [-0.04, 4.94, 13.51], [2.56, 7.46, 13.54], [-0.91, 1.52, 14.73], [0.77, 8.24, 14.89], [3.2, 5.81, 16.75], [-3.52, 4.12, 16.9], [2.42, 7.6, 18.1], [-0.1, 5.0, 18.13], [-0.99, 3.42, 19.33], [0.69, 6.78, 19.45], [-1.79, 4.33, 21.33], [1.53, 5.92, 21.45], [-0.08, 5.16, 22.73], [2.52, 7.48, 22.71], [1.1, 8.76, 23.75], [-0.7, 1.68, 24.28], [1.69, 2.25, 47.87], [-0.24, 2.81, 48.43], [3.24, 3.89, 48.0], [3.85, 6.03, 47.55], [2.37, 7.6, 46.93], [-4.13, 5.2, 47.27], [-1.16, 4.2, 46.76], [-0.02, 8.05, 46.91], [0.69, 5.35, 46.33], [-1.88, 6.78, 46.26], [1.98, 3.74, 45.51], [0.2, 2.49, 45.39], [3.63, 5.1, 45.24], [2.38, 6.91, 44.86], [-3.85, 5.51, 45.03], [0.5, 8.07, 44.6], [-1.93, 4.4, 44.54], [-0.69, 6.22, 44.14], [-2.43, 7.58, 43.48], [1.11, 5.01, 43.47], [3.8, 4.39, 43.07], [0.01, 3.06, 43.14], [-4.42, 5.54, 42.76], [-1.9, 1.99, 42.76], [-3.16, 3.76, 42.22], [0.1, 7.54, 41.68], [-1.38, 5.02, 41.68], [-2.51, 6.93, 41.32], [1.23, 5.63, 41.32], [0.63, 3.02, 40.95], [3.14, 4.51, 40.95], [-0.64, 1.24, 40.41], [-2.41, 2.5, 39.87], [-3.9, 5.02, 39.87], [-1.29, 4.41, 39.51], [0.01, 8.15, 39.5], [0.62, 5.54, 39.14], [-1.9, 7.02, 39.14], [1.88, 3.76, 38.6], [0.1, 2.5, 38.06], [3.66, 5.02, 38.06], [2.53, 6.93, 37.7], [-3.81, 5.63, 37.69], [0.63, 8.05, 37.33], [-1.9, 4.51, 37.33], [-0.64, 6.28, 36.79], [-2.41, 7.54, 36.25], [1.14, 5.02, 36.25], [3.75, 4.41, 35.88], [0.01, 3.11, 35.88], [-4.42, 5.54, 35.52], [-1.9, 1.99, 35.52], [-3.16, 3.76, 34.98], [0.1, 7.54, 34.44], [-1.38, 5.02, 34.44], [-2.51, 6.93, 34.07], [1.23, 5.63, 34.07], [0.63, 3.02, 33.71], [3.14, 4.51, 33.71], [-0.64, 1.24, 33.17], [-2.41, 2.5, 32.63], [-3.9, 5.02, 32.63], [-1.29, 4.41, 32.26], [0.01, 8.15, 32.26], [0.62, 5.54, 31.9], [-1.9, 7.02, 31.9], [1.88, 3.76, 31.36], [0.1, 2.5, 30.82], [3.66, 5.02, 30.82], [2.55, 6.94, 30.41], [-3.8, 5.65, 30.49], [0.63, 8.03, 30.11], [-1.92, 4.48, 30.13], [-0.61, 6.24, 29.45], [-2.38, 7.51, 29.0], [1.25, 5.0, 29.07], [3.77, 4.34, 28.66], [0.04, 3.13, 28.64], [0.54, 0.55, 28.39], [-1.87, 2.08, 28.1], [-3.11, 3.9, 27.78], [0.22, 7.53, 27.26], [-1.2, 5.08, 27.44], [-2.36, 6.93, 26.74], [1.21, 5.49, 26.85], [0.73, 3.03, 26.5], [3.28, 4.48, 26.49], [-0.5, 1.2, 26.24], [1.28, 6.15, 24.8], [-3.66, 5.04, 25.8], [0.18, 8.12, 25.11]], "relaxed_positions_A": [[2.03, 4.4, 7.97], [-1.41, 6.05, 7.57], [-2.4, 7.43, 8.92], [0.03, 0.04, 8.96], [0.97, 1.59, 10.16], [-0.7, 8.3, 10.31], [-3.29, 5.72, 12.16], [3.43, 4.04, 12.31], [-0.04, 9.98, 13.51], [-2.48, 7.46, 13.54], [-0.91, 6.56, 14.73], [0.77, 3.2, 14.89], [-1.84, 5.81, 16.75], [1.52, 4.12, 16.9], [2.42, 2.56, 18.1], [4.94, 5.0, 18.13], [-0.99, 8.45, 19.33], [0.69, 1.76, 19.48], [3.23, 4.24, 21.35], [-3.48, 6.04, 21.5], [-0.1, 0.16, 22.62], [2.5, 2.51, 22.85], [0.87, 3.57, 23.85], [-1.53, 6.91, 25.01], [-3.0, 4.4, 7.97], [3.63, 6.05, 7.57], [2.63, 7.43, 8.92], [0.03, 5.07, 8.96], [0.97, 6.63, 10.16], [-0.7, 3.27, 10.31], [1.74, 5.72, 12.16], [-1.61, 4.04, 12.31], [-0.04, 4.94, 13.51], [2.56, 7.46, 13.54], [-0.91, 1.52, 14.73], [0.77, 8.24, 14.89], [3.2, 5.81, 16.75], [-3.52, 4.12, 16.9], [2.42, 7.6, 18.1], [-0.1, 5.0, 18.13], [-1.01, 3.44, 19.35], [0.69, 6.78, 19.47], [-1.83, 4.32, 21.37], [1.57, 5.92, 21.45], [-0.08, 5.19, 22.68], [2.49, 7.51, 22.76], [1.02, 8.78, 23.79], [-0.73, 1.73, 24.37], [1.77, 2.38, 47.92], [-0.15, 2.93, 48.49], [3.32, 4.01, 48.05], [3.93, 6.16, 47.6], [2.45, 7.72, 46.98], [-4.05, 5.32, 47.33], [-1.08, 4.33, 46.82], [0.07, 8.17, 46.96], [0.77, 5.47, 46.38], [-1.8, 6.9, 46.31], [2.07, 3.86, 45.56], [0.28, 2.61, 45.45], [3.71, 5.22, 45.3], [2.47, 7.04, 44.92], [-3.77, 5.63, 45.08], [0.59, 8.19, 44.66], [-1.84, 4.52, 44.6], [-0.61, 6.34, 44.19], [-2.34, 7.7, 43.54], [1.19, 5.13, 43.53], [3.89, 4.51, 43.12], [0.1, 3.19, 43.2], [-4.33, 5.66, 42.81], [-1.81, 2.11, 42.82], [-3.07, 3.89, 42.28], [0.19, 7.66, 41.74], [-1.3, 5.14, 41.74], [-2.42, 7.05, 41.37], [1.31, 5.76, 41.37], [0.71, 3.14, 41.0], [3.22, 4.63, 41.0], [-0.55, 1.37, 40.47], [-2.33, 2.63, 39.93], [-3.82, 5.14, 39.93], [-1.21, 4.54, 39.56], [0.1, 8.27, 39.56], [0.7, 5.66, 39.19], [-1.81, 7.15, 39.2], [1.96, 3.89, 38.66], [0.19, 2.63, 38.12], [3.74, 5.14, 38.11], [2.61, 7.05, 37.75], [-3.72, 5.76, 37.75], [0.71, 8.18, 37.38], [-1.82, 4.63, 37.38], [-0.55, 6.4, 36.85], [-2.33, 7.66, 36.31], [1.22, 5.14, 36.3], [3.83, 4.54, 35.94], [0.1, 3.23, 35.94], [-4.33, 5.66, 35.57], [-1.81, 2.11, 35.57], [-3.07, 3.89, 35.04], [0.19, 7.66, 34.49], [-1.3, 5.14, 34.49], [-2.42, 7.05, 34.13], [1.31, 5.76, 34.13], [0.71, 3.14, 33.76], [3.22, 4.63, 33.76], [-0.55, 1.37, 33.22], [-2.33, 2.63, 32.68], [-3.82, 5.14, 32.68], [-1.21, 4.54, 32.32], [0.1, 8.27, 32.32], [0.7, 5.66, 31.95], [-1.81, 7.15, 31.95], [1.96, 3.89, 31.42], [0.19, 2.63, 30.87], [3.74, 5.14, 30.87], [2.63, 7.05, 30.48], [-3.7, 5.78, 30.55], [0.72, 8.17, 30.16], [-1.82, 4.6, 30.16], [-0.53, 6.38, 29.56], [-2.31, 7.65, 29.07], [1.31, 5.13, 29.12], [3.86, 4.48, 28.73], [0.1, 3.25, 28.71], [0.65, 0.67, 28.41], [-1.79, 2.17, 28.14], [-3.04, 4.0, 27.85], [0.3, 7.66, 27.31], [-1.15, 5.23, 27.45], [-2.35, 7.09, 26.92], [1.31, 5.63, 26.93], [0.78, 3.13, 26.55], [3.34, 4.58, 26.53], [-0.39, 1.26, 26.32], [1.1, 6.12, 24.82], [-3.56, 5.08, 25.79], [0.16, 8.18, 25.19]], "largest_force_eV_per_A": 0.02}, "notes_on_the_results": {"warnings": ["Alone, the slab of Sc₄C₃ has states deep in its gap, as a face that isn't fully reconstructed does. Its bare levels, the dipole and the work may therefore be far from a real surface's, and so may the line-up where the crystals hardly bond.", "The joined cell has rearranged, moving an atom of Zn in ZnP₂ by 1.2 Å and an atom of Sc in Sc₄C₃ by 2.3 Å, and another search could end elsewhere.", "The crystals have begun to react or mix, and the values include that. These atoms have lost at least half of their shortest bonds to their own crystal, and are bonded to the other: 1 Zn of ZnP₂ (from P to C).", "Alone, the slab of Sc₄C₃ has rearranged, moving an atom of C by 2.1 Å. Its bare levels are that slab's, and the work is measured against it.", "The joined cell is the search's own, and wasn't started again from the lower bare film, so it may not be the lowest. A lower one would have a higher work, and could have another line-up and dipole.", "The comparison with measurements had each search's own bare slabs and joined cell, so it doesn't test a work that is found this way."], "why_null": "Values of work_of_separation_J_per_m2 that aren't known to be sound are left out."}, "run_times": ["structure search with the learned potential PET-MAD and D3 (139 atoms): 376 s on 16 vCPUs (AMD EPYC).", "r²SCAN+rVV10 potentials and edges of a bulk crystal in our DFT code, 2 runs (14 to 24 atoms): 7 to 11 s each on 16 vCPUs (AMD EPYC, Intel Xeon).", "HSE06 band edges of a bulk crystal in our DFT code (24 atoms): 18 s on 60 vCPUs (AMD EPYC).", "HSE06 band edges of a bulk crystal in our DFT code (14 atoms): 14 s on 16 vCPUs (AMD EPYC).", "r²SCAN+rVV10 relaxation of a slab in our DFT code, 3 runs (48 to 139 atoms): 44 to 533 s each on 16 vCPUs (Intel Xeon).", "r²SCAN+rVV10 single point of a slab in our DFT code, 3 runs (48 to 139 atoms): 27 to 194 s each on 16 vCPUs (AMD EPYC, Intel Xeon).", "r²SCAN+rVV10 relaxation of the film that starts from the table's slab in our DFT code (91 atoms): 143 s on 16 vCPUs (Intel Xeon).", "r²SCAN+rVV10 single point of the film that starts from the table's slab in our DFT code (91 atoms): 78 s on 16 vCPUs (Intel Xeon).", "HSE06 band edges of ZnP₂, at listed points and over the zone, in our DFT code (24 atoms): 26 s on 16 vCPUs (AMD EPYC).", "HSE06 band edges of Sc₄C₃, at listed points and over the zone, in our DFT code (14 atoms): 19 s on 16 vCPUs (Intel Xeon)."]}